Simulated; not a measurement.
{"formula": "RaSrN4", "space_group": "C2", "property": "plasma frequency and Fermi velocity", "method": {"name": "r²SCAN", "program": "The DFT code and BoltzTraP2 26.3.1", "known_error": "In our tests on 28 metals, its plasma frequencies missed the measured ones by 13% in the median and were mostly too high, most of all in the magnets Fe and FeSn, at 1.7 and 2.6 times the measured."}, "notes": ["BoltzTraP2 interpolated the bands from 722 irreducible k-points. The sums over the Fermi surface are at 300 K, without spin–orbit coupling. The plasma frequency is Drude's, unscreened. All electrons are taken to have one mean free path λ, which isn't calculated. Correlations that make electrons heavier are left out.", "These are the figures of the magnetic order that is given, and can change much with that order.", "The remaining notes are on the crystal's structure and ground state.", "Nearly all the compounds of Ra from which the hull is built are copies of like elements' compounds, so a missing competing phase is likelier than usual."], "caution": "The crystal's structure or ground state is in some doubt; see the notes after the results.", "structure": {"cell": {"a": 6.869, "b": 4.497, "c": 7.222, "beta": 106.2}, "sites": [["Ra", "2a", 0, 0, 0], ["Sr", "2b", 0, 0.4076, 0.5], ["N", "4c", 0.1985, 0.8413, 0.6799], ["N", "4c", 0.2051, 0.5529, 0.2271]], "relaxed_in": "r²SCAN", "starting_structure": "a guess, made by putting other elements into another crystal's structure, with its cell estimated from like compounds, by learned potentials and a fit to DFT's volumes"}, "values": {"plasma_frequency_eV": 1.58, "rms_fermi_velocity_1e5_m_per_s": 2.4, "resistivity_times_mean_free_path_1e-16_ohm_m2": 60.4, "lowest_plasma_frequency_eV": 0.66, "highest_plasma_frequency_eV": 1.92, "resistivity_times_mean_free_path_along_best_axis_1e-16_ohm_m2": 34.1, "resistivity_times_mean_free_path_along_worst_axis_1e-16_ohm_m2": 318}, "ground_state": {"method": "r²SCAN", "program": "dft", "energy_above_hull_meV_per_atom": 33, "magnetic_order": "antiferromagnetic"}, "notes_on_the_results": {"notes": ["The plasma frequency is 1.92 eV at 8° from [101], 1.84 along b and 0.66 at 5° from [10−1], with a root mean square of 1.58. On their own k-mesh, these sums have 0.30 states per eV and atom at the Fermi level.", "The resistivity times λ is 34.1 × 10⁻¹⁶ Ω m² along b, 58.2 at 5° from [101] and 318 at 2° from [10−1], with a harmonic mean of 60.4.", "The remaining notes are on the crystal's structure and ground state.", "Only some starts reach its moments, and DFT often gives such a metal moments that the real one lacks, so this one's may not be real."]}, "run_times": {"this_property": ["r²SCAN single point with band energies, 5 runs (12 atoms, 432 k-points, spin-polarised): from 34 s (bands at 100 k-points) to 2.6 min (bands at 722 k-points) on 16 vCPUs, summing to 8.6 min.", "BoltzTraP2, band interpolation and Boltzmann transport, 3 runs (12 atoms, 8 bands): from 3 s (275 irreducible k-points) to 7 s (722 irreducible k-points) on 4 vCPUs (AMD EPYC), summing to 14 s.", "Together these used 2.3 vCPU-hours."]}}